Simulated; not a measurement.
{"series": "Single impacts of Ar at 50 eV on amorphous Al₂O₃, along the normal, aimed at point 2 of an evenly scattered sequence", "what_changes": "the surface's ending or coverage, and with it the atoms at the aim", "about": "These values are gathered from the members' own records, and the series may have further members that aren't given here. A pair of members is compared in the methods that have both. The methods disagree on it if two put it in opposite orders, each by more than any stated margin, and it's otherwise too close to tell if one is within that margin. Signs are counted likewise. A percentage is null where the mean size is within the margin. Agreement between methods doesn't show that they're right.", "quantities": [{"quantity": "the share of its energy that the projectile takes away, in %", "methods_and_checks": ["Each value is from one trajectory of a neutral atom into a slab at rest, by Born–Oppenheimer dynamics in VASP in the functional that is named. It hasn't been checked against measurements. The periodic cells are small, which can change what leaves and the damage. Such cells were tested against much larger ones with Ar, on a learned potential. Where either cell lost an atom off its top, both lost as many in about 70%. The counts of broken bonds differed by 28% of their mean. Bonds are judged by distance."], "members": [{"member": "a rearranged form of amorphous Al₂O₃ with F", "note": "In r²SCAN: The Ar is reflected, and keeps 2.79 eV (5.6% of its energy). Nothing else leaves within 530 fs. No bond is left broken or new.", "r²SCAN": 5.6}, {"member": "bare amorphous Al₂O₃", "note": "In r²SCAN: The Ar is still trapped at the end, and once relaxed lies 4.5 Å beneath the host's top, 2.50 Å from the nearest O. Nothing leaves within 307 fs. Once relaxed, atoms of the slab that have moved by over 1 Å: 1 Al and 1 O (the deepest began 2.5 Å beneath the host's top). The furthest move is 1.46 Å. Bonds between its remaining atoms that are broken: 3 Al–O. New ones: 9 Al–O (1.92 to 2.33 Å).", "r²SCAN": 0.0}]}, {"quantity": "the projectile's greatest depth beneath the top layer of Al atoms, in Å", "methods_and_checks": ["Each value is from one trajectory of a neutral atom into a slab at rest, by Born–Oppenheimer dynamics in VASP in the functional that is named. It hasn't been checked against measurements. That layer's height is the one above which the slab at rest has about one such atom per 30 Å²."], "members": [{"member": "a rearranged form of amorphous Al₂O₃ with F", "note": "Its highest Al, which is bonded to 3 O and 1 F, lies 0.9 Å above that layer, and its highest atom of any kind 2.3 Å.", "r²SCAN": 0.22}, {"member": "bare amorphous Al₂O₃", "note": "Its highest Al, which is bonded to 3 O, lies 0.8 Å above that layer, and its highest atom of any kind 1.3 Å.", "r²SCAN": 3.81}]}, {"quantity": "the greatest kinetic energy of any of the slab's atoms, in eV", "methods_and_checks": ["Each value is from one trajectory of a neutral atom into a slab at rest, by Born–Oppenheimer dynamics in VASP in the functional that is named. It hasn't been checked against measurements."], "members": [{"member": "a rearranged form of amorphous Al₂O₃ with F", "r²SCAN": 19.85}, {"member": "bare amorphous Al₂O₃", "r²SCAN": 12.88}]}, {"quantity": "the potential energy at the step with the greatest force on the projectile, in eV", "methods_and_checks": ["Single points in VASP on structures from one r²SCAN trajectory for each member, counted from the slab at rest and the projectile far away. All the methods share those structures, and what an impact leaves is partly chance, so their agreement doesn't make a jump between members a trend. No such energy has been checked against a measurement."], "members": [{"member": "a rearranged form of amorphous Al₂O₃ with F", "r²SCAN": 25.43, "r²SCAN+rVV10": 25.26, "PBEsol": 24.58, "RPBE": 26.2}, {"member": "bare amorphous Al₂O₃", "r²SCAN": 15.31, "r²SCAN+rVV10": 15.13, "PBEsol": 14.58, "RPBE": 15.97}], "agreement": {"margin": 0.2, "all methods": {"on_each_member's_sign": {"agree": 2, "disagree": 0}, "on_each_pair's_order": {"agree": 1, "disagree": 0}}, "r²SCAN+rVV10 against r²SCAN": {"on_each_member's_sign": {"agree": 2, "disagree": 0}, "on_each_pair's_order": {"agree": 1, "disagree": 0}, "mean_difference": -0.175, "mean_absolute_difference_as_percent_of_the_mean_size": 0.9, "mean_absolute_difference_in_changes_between_members_as_percent_of_their_mean_size": 0.1}, "PBEsol against r²SCAN": {"on_each_member's_sign": {"agree": 2, "disagree": 0}, "on_each_pair's_order": {"agree": 1, "disagree": 0}, "mean_difference": -0.79, "mean_absolute_difference_as_percent_of_the_mean_size": 3.9, "mean_absolute_difference_in_changes_between_members_as_percent_of_their_mean_size": 1.2}, "RPBE against r²SCAN": {"on_each_member's_sign": {"agree": 2, "disagree": 0}, "on_each_pair's_order": {"agree": 1, "disagree": 0}, "mean_difference": 0.715, "mean_absolute_difference_as_percent_of_the_mean_size": 3.5, "mean_absolute_difference_in_changes_between_members_as_percent_of_their_mean_size": 1.1}}}]}